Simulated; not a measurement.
{"formula": "Mg3Nb2O8", "space_group": "Cmce", "property": "Bader charges", "method": {"name": "r²SCAN, with Bader's analysis of the density", "program": "our DFT code", "known_error": "In our tests on over 100 crystals, our DFT code's and VASP's mean charges of an element differed by 0.01 e in the median, and by about 0.3 e at most, in perchlorates, where our DFT code's match a calculation with all the electrons."}, "notes": ["Sites are numbered by element in the order of the structure's list, and are given only where an element's atoms differ by 0.05 e or more.", "A Bader charge is not an oxidation state: in a salt it's usually smaller, and in an alloy it also counts how the atoms share the space.", "Our own script averages the atoms' charges, and gives any maximum of the density on a bond between two like atoms of a non-metal or metalloid to those atoms.", "The remaining notes are on the crystal's structure and ground state.", "In a wide-gap oxide of Ti, V, Nb, Ta, Mo or W, the gap in r²SCAN is typically 0 to 15% below the measured edge of absorption, by our tests."], "structure": {"cell": {"a": 6.124, "b": 11.861, "c": 8.574}, "sites": [["Mg", "4a", 0, 0, 0], ["Mg", "8e", 0.25, 0.1305, 0.25], ["Nb", "8f", 0, 0.1246, 0.6176], ["O", "8f", 0, 0.0011, 0.2423], ["O", "8f", 0, 0.2434, 0.2322], ["O", "16g", 0.2418, 0.1163, 0.4917]], "relaxed_in": "r²SCAN", "starting_structure": "a guess, made by putting other elements into another crystal's structure, and relaxing or resizing it with learned potentials"}, "values": {"mean_charges_e": {"Mg": 1.77, "Nb": 2.71, "O": -1.34}, "charges_of_unlike_sites_e": {"O1": -1.43, "O2": -1.33, "O3": -1.3}, "mean_basin_volumes_Å3": {"Mg": 4.6, "Nb": 11.1, "O": 14.9}}, "ground_state": {"method": "r²SCAN", "program": "our DFT code", "energy_above_hull_meV_per_atom": 46, "magnetic_order": "none"}, "run_times": {"this_property": ["Our DFT code, r²SCAN single point with Bader charges (26 atoms, 144 k-points): 10 s on 16 vCPUs (AMD EPYC)."]}}